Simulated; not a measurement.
{"formula": "Ga4Sb2O9", "space_group": "Pbam", "property": "orbital make-up of the electronic states", "method": {"name": "r²SCAN, with Löwdin's projections of the states", "program": "our DFT code", "known_error": "In our tests on 61 crystals, our DFT code and VASP agreed within 0.05 eV on a centre and 1 point on a share nine times in ten, but another choice of orbitals often changes a share by 10 to 60% of itself, and typically moves a centre by 0.1 eV, or by 0.3 for an early metal's d and 0.7 for a metal's p."}, "notes": ["Our DFT code projects the states on free atoms' orbitals, made orthogonal by Löwdin's method, and our own script averages over energy, so counts and shares are approximate.", "A shell's centre is the mean energy of the middle 80% of its filled states, over all its element's atoms, and its marks are the means around their 10% and 90% points. Its count includes its share of the bonds, so a formally empty shell has one too.", "What a shell has below the lowest energy that is counted, as in the 2s bands of N, O and F, is left out, so its count can be short.", "Energies are from the valence-band top, and states are counted down to −12 eV, or −17 for Ga 4s and Sb 5s. A shell may have gaps between its marks, so its centre is a mean and needn't be a level. Weight in a distant band can pull a mark far out, and the centre too.", "The shares of the highest filled and the lowest empty state are means over any states that are degenerate with them. Those within 0.3 eV can differ, since a flatter band nearby can outweigh that state.", "The rest of the states lies in shells that aren't named, such as most elements' outer s, or in no orbital, as between the atoms.", "These states are calculated without spin–orbit coupling, which would split Sb 5p.", "The remaining notes are on the crystal's structure and ground state.", "The gap in r²SCAN is typically 20 to 30% too narrow, by our tests."], "values": {"filled_shells": {"Ga 4s": {"electrons_per_atom": 0.5, "centre_eV": -6.2, "lower_mark_eV": -8.0, "upper_mark_eV": -4.0}, "Ga 4p": {"electrons_per_atom": 0.8, "centre_eV": -3.93, "lower_mark_eV": -5.9, "upper_mark_eV": -1.9}, "Sb 5s": {"electrons_per_atom": 1.5, "centre_eV": -5.9, "lower_mark_eV": -8.8, "upper_mark_eV": -0.3}, "Sb 5p": {"electrons_per_atom": 1.5, "centre_eV": -3.36, "lower_mark_eV": -5.7, "upper_mark_eV": -0.4}, "O 2p": {"electrons_per_atom": 5.0, "centre_eV": -2.94, "lower_mark_eV": -6.3, "upper_mark_eV": -0.9}}, "shares_within_0.3_eV_of_the_valence_band_top_percent": {"O 2p": 61, "Sb 5s": 22, "Sb 5p": 15, "Ga 4p": 1, "the rest": 2}, "shares_within_0.3_eV_of_the_conduction_band_bottom_percent": {"Sb 5p": 49, "O 2p": 15, "Ga 4s": 11, "Ga 4p": 8, "the rest": 17}, "shares_of_the_highest_filled_state_percent": {"O 2p": 60, "Sb 5s": 23, "Sb 5p": 15, "the rest": 2}, "shares_of_the_lowest_empty_state_percent": {"Sb 5p": 50, "O 2p": 14, "Ga 4s": 11, "Ga 4p": 8, "the rest": 18}}, "structure": {"cell": {"a": 8.041, "b": 8.121, "c": 5.875}, "sites": [["Ga", "4e", 0, 0, 0.2418], ["Ga", "4g", 0.1523, 0.3391, 0], ["Sb", "4h", 0.1855, 0.6727, 0.5], ["O", "2c", 0, 0.5, 0], ["O", "4g", 0.1274, 0.9013, 0], ["O", "4h", 0.1431, 0.9221, 0.5], ["O", "8i", 0.1406, 0.2033, 0.2588]], "relaxed_in": "r²SCAN", "starting_structure": "a guess, made by putting other elements into another crystal's structure, and relaxing or resizing it with learned potentials"}, "ground_state": {"method": "r²SCAN", "program": "our DFT code", "energy_above_hull_meV_per_atom": 0, "magnetic_order": "none"}, "run_times": {"this_property": ["Our DFT code, r²SCAN single point with density of states (30 atoms, 45 k-points, 490-point k-mesh for the density of states): 57 s on 16 vCPUs (AMD EPYC)."]}}